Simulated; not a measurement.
{"property": "energy of slip along a plane", "host": "InN", "host_structure": "wurtzite", "slip": "slip by 1/3[-1 2 -1 0] on (1 0 -1 0), between its closer planes", "series": ["The slip by 1/3[-1 2 -1 0] on (1 0 -1 0), between its closer planes in wurtzite crystals", "Slip in wurtzite InN"], "definition": "It's the generalised stacking-fault energy: the excess over the perfect crystal, for each unit of area, as the crystal above a plane slips on that below. Its highest value is the unstable fault energy, and isn't a dislocation's Peierls barrier. On the straight path the atoms and the cell relax only along the normal. Its second half mirrors its first. On the free path they also relax sideways, at right angles to the vector. No atom relaxes along the vector, and the plane keeps its smallest cell, so a lower route may exist. Where the plane has unlike gaps between its layers of atoms, the curve is for one of them, which the structure shows.", "method": "r²SCAN, with plane waves and PAW, in a leaning periodic cell of 28 atoms with no vacuum, and one slip plane in its 22 Å. The learned potential PET-MAD mapped 143 shifts, up to 1.2 Å to either side of the straight path. Its lowest route gave the free path's starts. The plane waves faded out smoothly about a cutoff of 510 eV, with Gaussian smearing of 0.05 eV, and energies are taken to zero width. It was relaxed on 8×5×1 k-points, and its energy is on 13×8×1. The DFT code's search for lower electronic states ran on each final structure, and included magnetic ones. HSE06, PBEsol and LDA repeated the highest points as single points on r²SCAN's structures, at 480, 480 and 480 eV. The structures were scaled by 0.998 for PBEsol and 0.988 for LDA, which brings the pure host to that functional's own volume. HSE06 took the coarser mesh, and its energies add r²SCAN's change from that to the finer one. There is no spin–orbit coupling, and no vibration or temperature. Neighbours are listed out to 2.64 Å, or to 1.22 times the nearest one's distance if that is more.", "known_errors": "The energy of slip hasn't been checked against measurements. Cells half as long again moved six curves' tops by 0.3% on average. A search on a wider grid, with about four times the points, found no lower unbroken path for any of 20 curves drawn at random.", "geometry_r2SCAN": {"vector_in_the_printed_cells_ang": [-3.548, 0.0, 0.0], "its_length_ang": 3.548, "gap_between_the_atomic_planes_ang": 1.024}, "straight_path": {"highest_energy_mJ_per_m2": {"r2SCAN": 2338, "HSE06": 2372, "PBEsol": 2247, "LDA": 2390}, "agreement": "The methods agree on the sign. They span 143, or 6% of their mean size.", "its_share_of_the_vector": 0.5, "steepest_slope_r2SCAN_GPa": 30.22, "curve_r2SCAN": {"share_of_the_vector": [0.083, 0.167, 0.25, 0.333, 0.417, 0.5], "energy_mJ_per_m2": [568, 1391, 1910, 2180, 2303, 2338], "restoring_stress_GPa": [30.22, 23.04, 12.67, 6.11, 2.44, 0.0], "expansion_along_the_normal_ang": [0.15, 0.38, 0.55, 0.67, 0.74, 0.76], "gap_on_the_mesh_eV": [0.75, 0.53, 0.26, 0.01, 0.0, 0.0], "shortest_distance_across_the_plane_ang": ["In–N 2.03", "N–In 2.00", "In–N 2.00", "In–N 2.00", "N–In 2.00", "N–In 2.00"]}, "at_the_highest_point_r2SCAN": {"on_the_coarser_mesh_mJ_per_m2": 2338, "nearest_inequivalent_atoms": [{"element": "In", "height_ang": -3.94, "neighbours_ang": "1 N at 2.149, 3 N at 2.173", "bader_charge_e": 1.56}, {"element": "In", "height_ang": -2.9, "neighbours_ang": "1 N at 2.077, 3 N at 2.174", "bader_charge_e": 1.59}, {"element": "N", "height_ang": -2.89, "neighbours_ang": "1 In at 2.112, 3 In at 2.173", "bader_charge_e": -1.53}, {"element": "N", "height_ang": -0.94, "neighbours_ang": "1 In at 2.001, 1 In at 2.077, 1 In at 2.171", "bader_charge_e": -1.46}, {"element": "In", "height_ang": -0.9, "neighbours_ang": "1 N at 2.001, 1 N at 2.112, 1 N at 2.171", "bader_charge_e": 1.4}, {"element": "N", "height_ang": 0.98, "neighbours_ang": "1 In at 2.001, 1 In at 2.077, 1 In at 2.171", "bader_charge_e": -1.46}], "cell_ang": [[3.548, 0.0, 0.0], [0.0, 5.722, 0.0], [0.0, 0.0, 22.268]], "atoms_ang": ["In 0.000 2.868 0.537", "N 0.000 0.697 0.546", "In 0.000 0.007 2.591", "N 0.000 3.558 2.584", "In 1.774 2.868 3.612", "N 1.774 0.697 3.625", "In 1.774 0.007 5.661", "N 1.774 3.558 5.654", "In 0.000 2.868 6.706", "N 0.000 0.697 6.711", "In 0.000 0.007 8.708", "N 0.000 3.558 8.665", "In 0.000 2.868 10.543", "N 0.000 0.697 10.586", "In 0.000 0.007 12.544", "N 0.000 3.558 12.539", "In 1.774 2.868 13.590", "N 1.774 0.697 13.597", "In 1.774 0.007 15.638", "N 1.774 3.558 15.625", "In 0.000 2.868 16.659", "N 0.000 0.697 16.666", "In 0.000 0.007 18.714", "N 0.000 3.558 18.704", "In 1.774 2.868 19.732", "N 1.774 0.697 19.739", "In 1.774 0.007 21.786", "N 1.774 3.558 21.780"]}}, "free_path": {"highest_energy_mJ_per_m2": {"r2SCAN": 2167, "HSE06": 2154, "PBEsol": 2085, "LDA": 2226}, "agreement": "The methods agree on the sign. They span 141, or 7% of their mean size.", "its_share_of_the_vector": 0.5, "curve_r2SCAN": {"share_of_the_vector": [0.083, 0.167, 0.25, 0.333, 0.417, 0.5, 0.583, 0.667, 0.75, 0.833, 0.917], "energy_mJ_per_m2": [553, 1323, 1794, 2032, 2138, 2167, 2138, 2032, 1794, 1323, 553], "restoring_stress_GPa": [28.76, 21.17, 11.3, 5.36, 2.07, 0.0, -2.07, -5.36, -11.3, -21.17, -28.76], "expansion_along_the_normal_ang": [0.13, 0.33, 0.49, 0.6, 0.66, 0.69, 0.66, 0.6, 0.49, 0.33, 0.13], "move_to_the_side_ang": [0.0, 0.0, 0.0, 0.0, 0.0, 0.0, 0.0, 0.0, 0.0, 0.0, 0.0], "gap_on_the_mesh_eV": [0.77, 0.63, 0.43, 0.16, 0.02, 0.02, 0.02, 0.16, 0.43, 0.63, 0.77], "shortest_distance_across_the_plane_ang": ["In–N 2.03", "In–N 2.02", "N–In 2.01", "N–In 2.01", "N–In 2.01", "N–In 2.01", "N–In 2.01", "N–In 2.01", "N–In 2.01", "In–N 2.02", "In–N 2.03"]}, "at_the_highest_point_r2SCAN": {"on_the_coarser_mesh_mJ_per_m2": 2170, "nearest_inequivalent_atoms": [{"element": "N", "height_ang": -2.86, "neighbours_ang": "1 In at 2.124, 1 In at 2.168, 2 In at 2.180", "bader_charge_e": -1.53}, {"element": "In", "height_ang": -2.85, "neighbours_ang": "1 N at 2.085, 1 N at 2.168, 2 N at 2.173", "bader_charge_e": 1.59}, {"element": "N", "height_ang": -0.92, "neighbours_ang": "1 In at 2.015, 1 In at 2.038, 1 In at 2.085", "bader_charge_e": -1.48}, {"element": "In", "height_ang": -0.86, "neighbours_ang": "1 N at 2.015, 1 N at 2.038, 1 N at 2.124", "bader_charge_e": 1.41}, {"element": "N", "height_ang": 0.98, "neighbours_ang": "1 In at 2.015, 1 In at 2.037, 1 In at 2.085", "bader_charge_e": -1.48}, {"element": "In", "height_ang": 2.91, "neighbours_ang": "1 N at 2.085, 1 N at 2.168, 2 N at 2.173", "bader_charge_e": 1.59}], "cell_ang": [[3.548, 0.0, 0.0], [0.0, 5.722, 0.0], [0.0, 0.001, 22.192]], "atoms_ang": ["In 0.000 2.857 0.584", "N 0.000 0.686 0.594", "In 0.000 -0.006 2.640", "N 0.000 3.546 2.630", "In 1.774 2.860 3.659", "N 1.774 0.687 3.672", "In 1.774 -0.016 5.710", "N 1.774 3.547 5.696", "In 0.000 2.877 6.757", "N 0.000 0.709 6.749", "In 0.000 -0.018 8.745", "N 0.000 3.667 8.686", "In 0.000 2.844 10.525", "N 0.000 0.807 10.584", "In 0.000 0.017 12.513", "N 0.000 3.571 12.521", "In 1.774 2.847 13.560", "N 1.774 0.687 13.574", "In 1.774 0.000 15.611", "N 1.774 3.549 15.598", "In 0.000 2.856 16.630", "N 0.000 0.686 16.641", "In 0.000 -0.003 18.686", "N 0.000 3.548 18.676", "In 1.774 2.857 19.703", "N 1.774 0.687 19.711", "In 1.774 -0.004 21.759", "N 1.774 3.548 21.750"]}}, "perfect_crystal_r2SCAN": {"space_group": "P6_3mc (186)", "unstrained_cell_to_which_the_indices_refer": {"a_ang": 3.548, "b_ang": 3.548, "c_ang": 5.722, "alpha": 90.0, "beta": 90.0, "gamma": 120.0}, "bulk_modulus_at_fixed_shape_and_sites_GPa": 140, "unstrained_gap_eV": 0.08, "atoms": [{"element": "In", "neighbours_ang": "3 N at 2.161, 1 N at 2.171", "bader_charge_e": 1.55}, {"element": "N", "neighbours_ang": "3 In at 2.161, 1 In at 2.171", "bader_charge_e": -1.55}]}, "run_times": ["r²SCAN relaxation of the perfect crystal, in the DFT code (4 atoms): 14 s on 8 vCPUs (AMD EPYC).", "a search of paths of slip on the learned potential PET-MAD (16 atoms): 40 s on 16 vCPUs (AMD EPYC).", "r²SCAN single points of the perfect crystal, in the DFT code (28 atoms): 416 s on 8 vCPUs (Intel Xeon).", "r²SCAN relaxations and single points along a slip, in the DFT code, 17 runs (28 atoms): 94 to 439 s each on 16 vCPUs (AMD EPYC, AMD EPYC 9755, Intel Xeon, Intel Xeon 6975P-C).", "HSE06 single points on r²SCAN's structures, in the DFT code (28 atoms): 1,127 s on 16 vCPUs (AMD EPYC).", "PBEsol search for the perfect crystal's volume, in the DFT code (4 atoms): 5 s on 8 vCPUs (AMD EPYC).", "PBEsol single points on r²SCAN's structures, in the DFT code (28 atoms): 186 s on 16 vCPUs (Intel Xeon 6975P-C).", "LDA search for the perfect crystal's volume, in the DFT code (4 atoms): 6 s on 8 vCPUs (AMD EPYC).", "LDA single points on r²SCAN's structures, in the DFT code (28 atoms): 101 s on 16 vCPUs (AMD EPYC)."]}